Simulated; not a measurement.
{"reaction": "Rh(hfac)(CO)2 + SiH4 → RhH(SiH3)(hfac)(CO)2", "what": "Oxidative addition in the gas: the metal inserts into the Si–H bond of SiH4.", "abbreviations": {"hfac": "hexafluoroacetylacetonate, C5HO2F6"}, "about": "One reaction of two uncharged molecules in the gas. The first is a precursor for atomic layer or chemical vapour deposition, a fragment of one or the product of its earlier exchanges, and the other a co-reactant, etchant, by-product or radical that it may meet. Such reactions run where doses overlap, and are only analogues of those on a surface. The reaction was listed by rule, so the same pair may react faster in another way, and its molecules may never have been made. Each is taken as a monomer, though some, such as BH3 and many of Al's, dimerise. Formulas show which atoms are joined, and no multiple bonds.", "method": {"program": "PySCF 2.15.1, in Gaussian basis sets with density fitting. Elements beyond Kr have scalar-relativistic core potentials, and lighter ones no relativity.", "search": "The learned potential OrbMol-v2 searched each molecule's shapes, conformers and spins. It sought the path from random guesses with the bonds half made, and by drawing the free molecules together, and followed each saddle down on both sides. Isomers of one complex are taken to interconvert freely.", "structures": "The lowest few forms of each molecule and the lowest path's saddles were relaxed in ωB97X-D3(BJ), in def2-TZVP with def2-SVP on C and H. So were that path's intermediates, and the reactants' complex and the deepest one where the potential binds them by over 34 kJ/mol, in one whole spin. That functional also gave the harmonic vibrations (by finite differences), the dipoles, the Mayer bond orders and the Hirshfeld charges, whose free atoms are spherical, spin-restricted Hartree–Fock ones.", "energies": "Single points on those structures in def2-TZVPD, with no counterpoise correction. ωB97M-V is the main method, and each molecule has the spin that is lowest in it. Open shells are unrestricted, and so is a singlet saddle, pair's complex or molecule with a partly filled d shell, where ωB97X-D3(BJ) finds that lower. Those states were tested for stability only in that functional, from which the others start. The d⁰ molecules of Cr, Ru and Os were tested too, unless a doubt says otherwise, but are taken as open shells only where all four functionals prefer that by 8 kJ/mol or more, since exact exchange favours it. Other singlet molecules are restricted and untested. r²SCAN has no exact exchange, and usually puts barriers too low. Spin–orbit coupling is left out, but for the levels of free O, OH and halogen atoms, which are from separate first-order PBE0 runs in our DFT code.", "thermal_terms": "Ideal gases at 1 bar, of rigid rotors with unscaled harmonic vibrations, each in one conformer. The entropy of modes under about 100 cm⁻¹ is damped by Grimme's formula. All the methods share these terms.", "rates": "Transition-state theory from the free reactants over each saddle, with Eckart's tunnelling. That is in series with their meeting, as hard spheres 5 Å across, and with the products' parting, by detailed balance with such a meeting (or for a single product, with its falling apart at kT/h). They're forward rates, in the limit of high pressure, with any complex in a steady state. An error of 10 kJ/mol changes one eightfold at 300 °C. The shared entropies' error can be tenfold too, and isn't in the spread."}, "known_errors": ["Against measurements on small molecules, ωB97M-V missed three of our five marks. Its reaction enthalpies are off by 7 kJ/mol on average (8%) in 27 cases with no transition metal, which passed, and by 20 (24%) in 14 with one, which missed. Its 16 rates of abstraction are off threefold on average, which passed. Its 12 other rates are off twentyfold, and their changes between like cases by 106%, which missed. The worst are its only two of transition metals: Ti(NMe2)4 with NH3 is ten million times too slow, for no known reason, and Fe(CO)4 with H2, which changes spin, 20,000 times too fast. Its 20 activation energies are off by 7 kJ/mol (42%), which missed. In that order CCSD(T), which lacks that Ti case, is off by 6%, 16%, elevenfold, eightfold and 21%. Four more cases have no calculated rate. Nearly all the rates are of silanes and germanes, and none is of Mo, W, Ru, Rh or Ir, nor of an exchange between centres, a silylation, an addition to an oxo or a transfer of O.", "In 47 random cases with a rate, most of them small, a separate search from other random starts gave one over ten times higher in 1 (2%), by 300,000 times, and over ten times lower in 2.", "DFT refines only the potential's lowest saddle for a stage, unless that fails. "], "molecules": {"Rh(hfac)(CO)2": {"spin": "singlet", "charges_e": ["Rh +0.25"], "dipole_D": 1.22, "symmetry_number": 2}, "SiH4": {"spin": "singlet", "reacting_bonds": ["Si–H 1.48 Å, order 0.96"], "charges_e": ["Si +0.29"], "dipole_D": 0.0, "symmetry_number": 12}, "RhH(SiH3)(hfac)(CO)2": {"spin": "singlet", "reacting_bonds": ["Rh–Si 2.33 Å, order 0.92", "Rh–H 1.54 Å, order 0.89"], "charges_e": ["Rh +0.29"], "dipole_D": 2.21, "symmetry_number": 1}}, "the_parted_bond_in_the_product": "Si–H 2.62 Å, order 0.04", "reaction_enthalpy_at_298_K_kJ_mol": {"ωB97M-V": -4.6, "PW6B95-D3(BJ)": 10.5, "PBE0-D3(BJ)": -0.1, "r²SCAN-D4": -6.7, "range": "17.2 kJ/mol, of values near zero", "signs": "differ"}, "of_which_zero_point_kJ_mol": 5.8, "reaction_entropy_at_298_K_J_mol_K": -132.3, "ωB97M-V_reaction_free_energy_at_1_bar_kJ_mol": {"100 °C": 45.4, "200 °C": 59.5, "300 °C": 73.4, "400 °C": 87.3}, "paths": [{"whole_spin": "singlet", "tries": 144, "path": "The lowest found. A lower one may exist.", "stages": [{"saddle_between": "the reactants' complex and the product, by descents on the potential, whose saddle is like this one", "imaginary_mode_cm-1": "111i", "enthalpy_over_the_free_reactants_at_298_K_kJ_mol": {"ωB97M-V": 48.4, "PW6B95-D3(BJ)": 52.4, "PBE0-D3(BJ)": 44.5, "r²SCAN-D4": 40.0, "range": "12.4 kJ/mol, 27% of their mean size", "signs": "agree"}, "of_which_zero_point_kJ_mol": 3.8, "entropy_at_298_K_J_mol_K": -133.6, "parting": ["Si–H 1.59 Å, order 0.61"], "forming": ["Rh–Si 2.59 Å, order 0.47", "Rh–H 1.80 Å, order 0.36"], "charge_on_the_first_reactants_atoms_e": 0.0, "structure_Å": "Rh 0.00 0.00 0.00; C 1.40 0.59 -1.13; O 2.22 0.89 -1.85; C -0.84 1.66 -0.14; O -1.37 2.66 -0.20; O 0.93 -1.82 0.11; C 1.10 -2.52 1.16; C 0.78 -2.26 2.48; H 1.03 -3.01 3.22; C 0.20 -1.04 2.93; O -0.17 -0.07 2.27; C 0.01 -0.86 4.46; F -1.26 -0.55 4.74; F 0.79 0.15 4.90; F 0.33 -1.95 5.17; C 1.77 -3.87 0.82; F 0.99 -4.57 -0.02; F 2.00 -4.63 1.90; F 2.95 -3.66 0.21; Si -1.88 -1.18 -1.34; H -0.89 -1.95 -2.13; H -1.56 -0.88 0.19; H -3.02 -2.07 -1.03; H -2.41 -0.01 -2.08"}]}], "rates": {"°C": [100, 200, 300, 400], "log10_rate_constant_cm3_per_molecule_and_s": {"ωB97M-V": [-20.2, -18.7, -17.7, -16.9], "PW6B95-D3(BJ)": [-20.8, -19.1, -18.0, -17.2], "PBE0-D3(BJ)": [-19.7, -18.3, -17.3, -16.6], "r²SCAN-D4": [-19.1, -17.8, -16.9, -16.3], "range": [1.7, 1.3, 1.1, 0.9]}, "ωB97M-V_log10_chance_per_collision": [-10.9, -9.4, -8.4, -7.6], "ωB97M-V_limited_at_300_°C_by": "a saddle", "ωB97M-V_tunnelling_factor_at_the_highest_saddle": [1.0, 1.0, 1.0, 1.0]}, "doubts": ["A single product has to lose its energy in collisions, so at a reactor's low pressure the rate can be far lower, or the product may fall apart in another way."], "run_times": ["search over shapes, conformers and spins, with the learned potential OrbMol-v2, 3 runs (5 to 24 atoms): 13 to 137 s each on 4 vCPUs (AMD EPYC, Intel Xeon).", "ωB97X-D3(BJ) relaxations and vibrations, and single points in four functionals, in PySCF, 2 runs (19 to 24 atoms): 2,607 to 5,402 s each on 32 vCPUs (AMD EPYC, Intel Xeon).", "ωB97X-D3(BJ) relaxations and vibrations, and single points in four functionals, in PySCF (5 atoms): 24 s on 4 vCPUs (AMD EPYC).", "search for a reaction's path, with the learned potential OrbMol-v2, 2 runs (24 atoms): 415 to 1,100 s each on 16 vCPUs (AMD EPYC, Intel Xeon).", "ωB97X-D3(BJ) saddle search and vibrations, and single points in four functionals, in PySCF (24 atoms): 4,590 s on 32 vCPUs (AMD EPYC)."]}